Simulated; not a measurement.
{"formula": "EuMnOTe2", "space_group": "C2/m", "property": "orbital make-up of the electronic states", "method": {"name": "r²SCAN, with Löwdin's projections of the states", "program": "our DFT code", "known_error": "In our tests on 61 crystals, our DFT code and VASP agreed within 0.05 eV on a centre and 1 point on a share nine times in ten, but another choice of orbitals often changes a share by 10 to 60% of itself, and typically moves a centre by 0.1 eV, or by 0.3 for an early metal's d and 0.7 for a metal's p."}, "notes": ["Our DFT code projects the states on free atoms' orbitals, made orthogonal by Löwdin's method, and our own script averages over energy, so counts and shares are approximate.", "A shell's centre is the mean energy of the middle 80% of its filled states, over all its element's atoms, and its marks are the means around their 10% and 90% points. Its count includes its share of the bonds, so a formally empty shell has one too.", "What a shell has below the lowest energy that is counted, as in the 2s bands of N, O and F, is left out, so its count can be short.", "Energies are from the Fermi level, and states are counted down to −12 eV, or −17 for Te 5s. A shell may have gaps between its marks, so its centre is a mean and needn't be a level. Weight in a distant band can pull a mark far out, and the centre too.", "Densities of states are of both spins, and are converged to about 5%, except beside narrow peaks and in dips. Those at the Fermi level are averaged over about 0.1 eV, so beside a steep edge they take in its tail.", "The rest of the states lies in shells that aren't named, such as most elements' outer s, or in no orbital, as between the atoms. Most metals' empty p shells aren't projected on, so their neighbours' counts and shares take in part of that weight.", "The d shell of Eu is wide enough to take in part of the neighbours' states, so its weight in the filled states and at the Fermi level can be too high.", "These states are calculated without spin–orbit coupling, which would split Eu 4f and Te 5p.", "The remaining notes are on the crystal's structure and ground state.", "r²SCAN puts Eu's filled 4f levels too high, which narrows the gap of a compound of divalent Eu or closes it, and its volume can be 5% too small.", "r²SCAN can give a metal moments that are too large, or that the real one lacks, and can choose the wrong order."], "caution": "The crystal's structure or ground state is in some doubt; see the notes after the results.", "structure": {"cell": {"a": 11.996, "b": 4.043, "c": 9.266, "beta": 91.83}, "sites": [["Eu", "4i", 0.2186, 0, 0.3403], ["Mn", "2a", 0, 0, 0], ["Mn", "2d", 0, 0.5, 0.5], ["O", "4i", 0.3445, 0, 0.5475], ["Te", "4i", 0.0553, 0, 0.707], ["Te", "4i", 0.3543, 0, 0.9569]], "relaxed_in": "r²SCAN", "starting_structure": "a guess, made by putting other elements into another crystal's structure, and relaxing or resizing it with learned potentials"}, "values": {"filled_shells": {"Eu 5d": {"electrons_per_atom": 1.4, "centre_eV": -4.15, "lower_mark_eV": -10.3, "upper_mark_eV": -1.3}, "Eu 4f": {"electrons_per_atom": 6.7, "centre_eV": -0.43, "lower_mark_eV": -0.7, "upper_mark_eV": -0.2}, "Mn 3d": {"electrons_per_atom": 5.4, "centre_eV": -3.53, "lower_mark_eV": -5.1, "upper_mark_eV": -1.7}, "O 2p": {"electrons_per_atom": 4.9, "centre_eV": -4.01, "lower_mark_eV": -5.4, "upper_mark_eV": -2.1}, "Te 5s": {"electrons_per_atom": 1.8, "centre_eV": -11.23, "lower_mark_eV": -12.1, "upper_mark_eV": -8.4}, "Te 5p": {"electrons_per_atom": 4.4, "centre_eV": -2.75, "lower_mark_eV": -5.0, "upper_mark_eV": -0.9}}, "states_at_the_fermi_level_per_eV_per_atom": 0.87, "mean_states_per_eV_per_atom_in_ranges_from_the_fermi_level": {"−1.5 to 0 eV": 1.27, "−0.3 to 0 eV": 1.48, "0 to 0.3 eV": 0.47, "0 to 1.5 eV": 0.36}, "shares_at_the_fermi_level_percent": {"Eu 4f": 68, "Te 5p": 20, "Mn 3d": 4, "O 2p": 4, "Eu 5d": 2, "Te 5s": 1, "the rest": 2}, "states_at_the_fermi_level_per_eV_per_atom_of_its_element": {"Eu 5d": 0.075, "Eu 4f": 2.97, "Mn 3d": 0.17, "O 2p": 0.17, "Te 5s": 0.015, "Te 5p": 0.44}}, "ground_state": {"method": "r²SCAN", "program": "our DFT code", "energy_above_hull_meV_per_atom": 11, "magnetic_order": "ferromagnetic"}, "notes_on_the_results": {"notes": ["Within 1.5 eV of the Fermi level the density of states, per eV and atom and averaged over about 0.1 eV, is highest (3.03) at −0.55 eV. It stays above half of that from −0.68 to −0.18 eV. Within 1.5 eV of the Fermi level it is lowest (0.23) at +0.95 eV.", "The remaining notes are on the crystal's structure and ground state.", "Spin–orbit coupling takes the ground state's density of states at the Fermi level from 0.87 to 1.09 per eV per atom. So large a change may come from a sharp peak, and is then unreliable."]}, "run_times": {"this_property": ["Our DFT code, r²SCAN single point with density of states (10 atoms, 324 k-points, 2,023-point k-mesh for the density of states, spin-polarised): 1.9 min on 16 vCPUs (AMD EPYC)."]}}